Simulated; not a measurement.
{"material": "I-42d AgInTe₂(001) on Amm2 BaTiO₃(100)", "family": "junctions of semiconductors and insulators", "design": {"substrate": "BaTiO3 Amm2", "film": "AgInTe2", "fit": 1}, "method": "One abrupt interface between two stoichiometric slabs in vacuum, at 0 K, with the film strained to the substrate. Indices are on the axes of each space group's standard setting. Each crystal was relaxed beforehand in r²SCAN+rVV10 in VASP. The learned potential PET-MAD ranked its faces and endings, and with D3 chose the arrangement, and but for magnetic metals and some other magnets set the film's thinning and inner displacements and each slab's far face, which DFT holds as they are. r²SCAN+rVV10 in our DFT code (PAW, 480 eV, dipole correction) relaxed up to 6 Å on each side of the interface, and the same atoms of each slab alone, for up to three pairs of endings. The values are those of the pair with the highest work of separation less the cost of its two cuts, which is the potential's less what the bare slabs gain in DFT. Band edges are those of the unstrained bulk crystals in HSE06, plus any spin–orbit shift from r²SCAN in VASP, lined up by the atoms' potentials in each slab's middle, and followed to the interface along any field there.", "check_against_measurements": {"summary": "The valence offsets were compared with published measurements on 103 pairs, whatever face was measured, and the conduction offsets on 40, many of them derived from measured gaps. They were 0.91 and 0.93 eV off (root mean square). Half of the valence offsets were within 0.38 eV, but 19 missed by over 1 eV, and the worst by 3.9 eV. Sorted afterwards, those with a face that is said to be made neutral by a partly filled plane, or with a warning of a field, did no better than predicting no change, and those with a gap of over 6 eV were about 1.2 eV off. The work and the dipole are unchecked. About a fifth of the library was added after this comparison: most of its magnets, ordered alloys and semimetals, every crystal of over 24 atoms, and those with Pr, Nd or a noble gas.", "properties": {"valence offset": {"bar": "missed, with a mean error in a change of 0.92 eV, against a bar of 0.35 and 1.76 for predicting no change", "least_change_taken_as_resolved": "0.95 eV"}, "conduction offset": {"bar": "missed, with a mean error in a change of 0.70 eV, against a bar of 0.35 and 1.42 for predicting no change", "least_change_taken_as_resolved": "0.95 eV"}}}, "known_limit": "Our DFT code often warns that a k-mesh, which is shifted off Γ, lacks the crystal's symmetry. For 107 bulk crystals with that warning, the HSE06 gaps were within 0.1 eV of VASP's. Its effect on the slabs is untested.", "warnings": ["Nothing tests how far the two crystals would react in time, or whether this interface could be grown. Other faces, endings or oxygen contents can give very different values."], "caution": "Some of these results are doubtful; see the notes after them.", "substrate": {"formula": "BaTiO3", "space_group": "Amm2", "lattice_lengths_A": [3.972, 5.668, 5.683], "face": "(100)", "cells_in_the_ending": 1, "outer_planes_before_relaxing": "BaO, TiO₂ at 2.0 Å", "on_the_relaxed_bare_face": "each element's outermost atom lies at a depth of 0.0 Å for O, 0.1 Å for Ba and 1.9 Å for Ti", "hse06_gap_eV": 3.52, "r2scan_rvv10_gap_without_spin_orbit_coupling_eV": 2.44, "spin_orbit_coupling_included": true, "bare_ionisation_energy_eV": 3.91, "bare_electron_affinity_eV": 0.39}, "film": {"formula": "AgInTe2", "space_group": "I-42d", "lattice_lengths_A": [6.496, 6.496, 12.691], "face": "(001)", "cells_in_the_ending": 1, "outer_planes_before_relaxing": "Te, AgIn at 1.6 Å (the cut goes through a plane of Te₂, and leaves it partly filled, with Te)", "on_the_relaxed_bare_face": "each element's outermost atom lies at a depth of 0.0 Å for Te, 1.9 Å for Ag and 2.2 Å for In", "note": "The lattice lengths are the unstrained crystal's, and the bare levels the strained film's.", "hse06_gap_eV": 0.8, "r2scan_rvv10_gap_without_spin_orbit_coupling_eV": 0.55, "spin_orbit_coupling_included": true, "bare_ionisation_energy_eV": 5.79, "bare_electron_affinity_eV": 4.99}, "fit": "2 cells of AgInTe₂(001) on 5 of BaTiO₃(100), with [110] along [031], in 80.5 Å² and 181 atoms; the film is strained by −2.2% and −2.5% in the plane and +3.6% along its normal", "values": {"valence_offset_eV": 0.8, "conduction_offset_eV": -1.92, "work_of_separation_J_per_m2": 0.36, "shortest_distance_across_A": 2.14, "interface_dipole_eV": 2.68, "alignment": "straddling (type I), with the lower conduction edge in AgInTe₂ and the higher valence edge in AgInTe₂"}, "standard_errors": {}, "definitions": {"valence_offset_eV": "The film's valence edge less the substrate's.", "conduction_offset_eV": "The film's conduction edge less the substrate's.", "work_of_separation_J_per_m2": "The energy to part the interface into two relaxed slabs, with the film still strained.", "shortest_distance_across_A": "The shortest distance between an atom of the substrate and one of the film.", "interface_dipole_eV": "How far joining raises the film's levels against the substrate's, from where a common vacuum level puts them."}, "search": ["the learned potential PET-MAD, with D3's dispersion, relaxed 32 placings of 2 pairs of endings, and has a work of separation of 0.42 J/m² for this one", "BaTiO₃ ends, before relaxing and in one cell of its face, in BaO, TiO₂ at 2.0 Å", "AgInTe₂ ends, before relaxing and in one cell of its face, in Te, AgIn at 1.6 Å (the cut goes through a plane of Te₂, and leaves it partly filled, with Te)"], "other_endings": ["in the same DFT with BaTiO₃ ending in TiO₂, BaO at 2.0 Å, which ranks 0.10 J/m² behind: valence offset +1.80 eV, conduction offset −0.92 eV, dipole +0.07 eV and work of separation 0.26 J/m², with a bare ionisation energy of 7.52 eV for BaTiO₃ and Te–O nearest across (its joined cell's furthest atom, of Te, moved 1.03 Å)"], "bonding": "shortest distance across 2.14 Å (Te–O, the film's atom first); contacts within 1.17 times their covalent radii and 0.7 Å of both atoms' shortest: Te–O 1.2 per nm² at 2.14 Å, Te–Ba 1.2 per nm² at 3.60 Å", "structure": {"cell_A": [[-8.016, 4.013, 0.0], [-4.035, -8.027, 0.0], [0.0, 0.0, 57.6]], "symbols": "Ti O O Ba O Ti O O Ba O Ti O O Ba O Ti O O Ba O Ti O O Ba O Ti O O Ba O Ti O O Ba O Ti O O Ba O Ti O O Ba O Ti O O Ba O Ti O O Ba O Ti O O Ba O Ti O O Ba O Ti O O Ba O Ti O O Ba O Ti O O Ba O Ti O O Ba O Ti O O Ba O Ti O O Ba O Ti O O Ba O Ti O O Ba O Ti O O Ba O Ti O O Ba O Ti O O Ba O Ti O O Ba O Te Ag In Te Te Ag In Te Te Ag In Te Te Ag In Te Te Ag In Te Te Ag In Te Te Ag In Te Te Ag In Te Te Ag In Te Te Ag In Te Te Ag In Te Te Ag In Te Te Ag In Te Te Ag In Te", "substrate_atoms": 125, "positions_from_the_learned_potential_A": [[-6.08, -2.06, 6.8], [-5.94, -3.87, 6.68], [-7.88, -1.92, 6.67], [-8.03, -4.01, 8.59], [-5.96, -1.95, 8.67], [-6.09, -2.07, 10.68], [-5.97, -3.91, 10.66], [-7.93, -1.95, 10.66], [-8.03, -4.01, 12.64], [-5.97, -1.95, 12.64], [-6.07, -2.05, 14.63], [-5.98, -3.93, 14.63], [-7.95, -1.96, 14.63], [-8.03, -4.01, 16.61], [-5.97, -1.95, 16.61], [-6.07, -2.05, 18.6], [-5.98, -3.93, 18.6], [-7.95, -1.96, 18.6], [-8.03, -4.01, 20.58], [-5.97, -1.94, 20.54], [-6.06, -2.03, 22.63], [-5.99, -3.94, 22.58], [-7.96, -1.95, 22.58], [-8.02, -3.99, 24.5], [-5.98, -1.95, 24.49], [-6.07, 1.95, 6.8], [-5.93, 0.15, 6.68], [-7.87, 2.1, 6.67], [-8.02, 0.01, 8.59], [-5.95, 2.07, 8.67], [-6.08, 1.95, 10.68], [-5.96, 0.1, 10.66], [-7.92, 2.06, 10.66], [-8.02, 0.01, 12.64], [-5.96, 2.06, 12.64], [-6.06, 1.97, 14.63], [-5.97, 0.08, 14.63], [-7.94, 2.06, 14.63], [-8.02, 0.01, 16.61], [-5.96, 2.06, 16.61], [-6.06, 1.97, 18.6], [-5.97, 0.08, 18.6], [-7.94, 2.06, 18.6], [-8.02, 0.0, 20.58], [-5.96, 2.06, 20.54], [-6.05, 1.97, 22.63], [-5.97, 0.07, 22.6], [-7.95, 2.05, 22.59], [-8.04, -0.0, 24.54], [-6.0, 2.07, 24.49], [-2.07, -2.06, 6.8], [-9.94, 0.15, 6.68], [-3.87, -1.92, 6.67], [-4.02, -4.01, 8.59], [-1.95, -1.95, 8.67], [-2.07, -2.07, 10.68], [-9.97, 0.1, 10.66], [-3.92, -1.95, 10.66], [-4.02, -4.01, 12.64], [-1.96, -1.95, 12.64], [-2.05, -2.05, 14.63], [-9.98, 0.08, 14.63], [-3.94, -1.96, 14.63], [-4.02, -4.01, 16.61], [-1.96, -1.95, 16.61], [-2.05, -2.05, 18.6], [-9.98, 0.08, 18.6], [-3.94, -1.96, 18.6], [-4.02, -4.01, 20.58], [-1.96, -1.95, 20.54], [-2.05, -2.04, 22.63], [-9.99, 0.07, 22.6], [-3.95, -1.96, 22.59], [-4.04, -4.04, 24.5], [-1.95, -1.92, 24.49], [-6.09, -6.08, 6.8], [-1.91, 0.15, 6.68], [-7.89, -5.93, 6.67], [-4.01, 0.01, 8.59], [-5.97, -5.96, 8.67], [-6.1, -6.08, 10.68], [-1.95, 0.1, 10.66], [-7.94, -5.96, 10.66], [-4.01, 0.01, 12.64], [-5.98, -5.97, 12.64], [-6.08, -6.06, 14.63], [-1.96, 0.08, 14.63], [-7.96, -5.97, 14.63], [-4.01, 0.01, 16.61], [-5.98, -5.97, 16.61], [-6.08, -6.06, 18.6], [-1.96, 0.08, 18.6], [-7.96, -5.97, 18.6], [-4.01, 0.0, 20.58], [-5.98, -5.96, 20.54], [-6.07, -6.06, 22.63], [-1.96, 0.07, 22.58], [-7.98, -5.98, 22.6], [-4.01, -0.01, 24.54], [-5.96, -5.97, 24.48], [-10.09, -2.06, 6.8], [-9.95, -3.87, 6.68], [-3.88, -5.93, 6.67], [-12.04, -4.01, 8.59], [-9.98, -1.95, 8.67], [-10.1, -2.07, 10.68], [-9.98, -3.91, 10.66], [-3.93, -5.96, 10.66], [-12.05, -4.01, 12.64], [-9.98, -1.95, 12.64], [-10.08, -2.05, 14.63], [-10.0, -3.93, 14.63], [-3.95, -5.97, 14.63], [-12.05, -4.01, 16.61], [-9.98, -1.95, 16.61], [-10.08, -2.05, 18.6], [-10.0, -3.93, 18.6], [-3.95, -5.97, 18.6], [-12.04, -4.01, 20.58], [-9.98, -1.95, 20.54], [-10.07, -2.04, 22.63], [-10.0, -3.95, 22.59], [-3.96, -5.99, 22.58], [-8.01, 4.0, 24.53], [-9.98, -1.95, 24.48], [-6.57, -3.96, 50.93], [-6.47, -5.85, 49.06], [-5.5, -2.96, 48.72], [-5.05, 2.45, 47.52], [-1.28, 0.57, 47.23], [-8.29, -3.64, 45.73], [-4.13, -5.42, 45.69], [-6.18, -4.4, 44.07], [-4.14, -0.46, 44.07], [-5.16, -2.43, 42.43], [-7.18, -6.44, 42.43], [-5.14, -7.44, 40.78], [-5.18, 2.58, 40.78], [-6.15, 0.58, 39.14], [-2.15, -1.42, 39.14], [-4.16, -0.39, 37.49], [-6.16, -4.47, 37.49], [-7.17, -6.44, 35.85], [-5.16, -2.43, 35.85], [-9.14, -5.43, 34.21], [-1.17, 0.57, 34.21], [-2.28, -1.37, 32.59], [-6.12, 0.53, 32.64], [-6.08, -4.3, 30.77], [-4.23, -0.49, 30.85], [-4.34, -2.87, 29.18], [-7.88, -6.08, 29.56], [-5.24, 2.2, 27.25], [-8.56, 2.06, 50.93], [-8.46, 0.17, 49.06], [-7.49, 3.06, 48.72], [-3.06, -3.57, 47.52], [-7.31, -1.44, 47.23], [-2.27, -1.63, 45.73], [-6.12, 0.6, 45.69], [-8.17, 1.62, 44.07], [-10.17, -2.47, 44.07], [-11.18, -4.44, 42.43], [-9.17, -0.42, 42.43], [-7.13, -1.42, 40.78], [-3.19, -3.44, 40.78], [-4.16, -5.44, 39.14], [-8.17, -3.43, 39.14], [-10.19, -2.39, 37.49], [-8.15, 1.55, 37.49], [-9.17, -0.42, 35.85], [-11.18, -4.44, 35.85], [-3.12, -3.42, 34.21], [-7.2, -1.44, 34.21], [-8.13, -3.44, 32.52], [-4.18, -5.46, 32.57], [-8.04, 1.86, 31.1], [-10.12, -2.35, 30.83], [-10.52, -4.67, 29.35], [-9.64, 0.14, 29.68], [-2.34, -2.69, 27.34]], "relaxed_positions_A": [[-6.08, -2.06, 6.8], [-5.94, -3.87, 6.68], [-7.88, -1.92, 6.67], [-8.03, -4.01, 8.59], [-5.96, -1.95, 8.67], [-6.09, -2.07, 10.68], [-5.97, -3.91, 10.66], [-7.93, -1.95, 10.66], [-8.03, -4.01, 12.64], [-5.97, -1.95, 12.64], [-6.07, -2.05, 14.63], [-5.98, -3.93, 14.63], [-7.95, -1.96, 14.63], [-8.03, -4.01, 16.61], [-5.97, -1.95, 16.61], [-6.07, -2.05, 18.6], [-5.98, -3.93, 18.6], [-7.95, -1.96, 18.6], [-8.0, -3.98, 20.57], [-5.97, -1.93, 20.56], [-6.05, -2.03, 22.63], [-5.99, -3.94, 22.58], [-7.96, -1.95, 22.59], [-7.99, -3.96, 24.5], [-5.97, -1.95, 24.49], [-6.07, 1.95, 6.8], [-5.93, 0.15, 6.68], [-7.87, 2.1, 6.67], [-8.02, 0.01, 8.59], [-5.95, 2.07, 8.67], [-6.08, 1.95, 10.68], [-5.96, 0.1, 10.66], [-7.92, 2.06, 10.66], [-8.02, 0.01, 12.64], [-5.96, 2.06, 12.64], [-6.06, 1.97, 14.63], [-5.97, 0.08, 14.63], [-7.94, 2.06, 14.63], [-8.02, 0.01, 16.61], [-5.96, 2.06, 16.61], [-6.06, 1.97, 18.6], [-5.97, 0.08, 18.6], [-7.94, 2.06, 18.6], [-8.04, -0.02, 20.57], [-5.96, 2.05, 20.62], [-6.03, 1.99, 22.49], [-5.96, 0.11, 22.64], [-7.92, 2.06, 22.63], [-8.03, 0.02, 24.54], [-6.06, 2.04, 24.74], [-2.07, -2.06, 6.8], [-9.94, 0.15, 6.68], [-3.87, -1.92, 6.67], [-4.02, -4.01, 8.59], [-1.95, -1.95, 8.67], [-2.07, -2.07, 10.68], [-9.97, 0.1, 10.66], [-3.92, -1.95, 10.66], [-4.02, -4.01, 12.64], [-1.96, -1.95, 12.64], [-2.05, -2.05, 14.63], [-9.98, 0.08, 14.63], [-3.94, -1.96, 14.63], [-4.02, -4.01, 16.61], [-1.96, -1.95, 16.61], [-2.05, -2.05, 18.6], [-9.98, 0.08, 18.6], [-3.94, -1.96, 18.6], [-4.02, -4.01, 20.57], [-1.94, -1.95, 20.57], [-2.04, -2.04, 22.61], [-9.99, 0.06, 22.6], [-3.94, -1.96, 22.59], [-4.02, -4.03, 24.51], [-1.94, -1.92, 24.47], [-6.09, -6.08, 6.8], [-1.91, 0.15, 6.68], [-7.89, -5.93, 6.67], [-4.01, 0.01, 8.59], [-5.97, -5.96, 8.67], [-6.1, -6.08, 10.68], [-1.95, 0.1, 10.66], [-7.94, -5.96, 10.66], [-4.01, 0.01, 12.64], [-5.98, -5.97, 12.64], [-6.08, -6.06, 14.63], [-1.96, 0.08, 14.63], [-7.96, -5.97, 14.63], [-4.01, 0.01, 16.61], [-5.98, -5.97, 16.61], [-6.08, -6.06, 18.6], [-1.96, 0.08, 18.6], [-7.96, -5.97, 18.6], [-3.98, -0.01, 20.57], [-6.0, -5.96, 20.56], [-6.06, -6.05, 22.64], [-1.97, 0.08, 22.58], [-8.01, -5.97, 22.65], [-3.99, -0.03, 24.53], [-5.97, -5.96, 24.49], [-10.09, -2.06, 6.8], [-9.95, -3.87, 6.68], [-3.88, -5.93, 6.67], [-12.04, -4.01, 8.59], [-9.98, -1.95, 8.67], [-10.1, -2.07, 10.68], [-9.98, -3.91, 10.66], [-3.93, -5.96, 10.66], [-12.05, -4.01, 12.64], [-9.98, -1.95, 12.64], [-10.08, -2.05, 14.63], [-10.0, -3.93, 14.63], [-3.95, -5.97, 14.63], [-12.05, -4.01, 16.61], [-9.98, -1.95, 16.61], [-10.08, -2.05, 18.6], [-10.0, -3.93, 18.6], [-3.95, -5.97, 18.6], [-12.06, -3.98, 20.57], [-9.98, -1.97, 20.56], [-10.06, -2.03, 22.64], [-9.99, -3.98, 22.63], [-3.97, -5.98, 22.59], [-8.02, 4.03, 24.53], [-9.99, -1.96, 24.48], [-6.53, -3.98, 50.84], [-6.43, -5.87, 48.97], [-5.46, -2.98, 48.63], [-5.01, 2.43, 47.43], [-1.24, 0.55, 47.14], [-8.25, -3.66, 45.64], [-4.09, -5.43, 45.61], [-6.14, -4.42, 43.98], [-4.1, -0.48, 43.99], [-5.12, -2.45, 42.34], [-7.14, -6.46, 42.34], [-5.1, -7.46, 40.7], [-5.14, 2.56, 40.7], [-6.11, 0.56, 39.06], [-2.11, -1.44, 39.05], [-4.12, -0.41, 37.41], [-6.12, -4.49, 37.41], [-7.14, -6.46, 35.77], [-5.12, -2.45, 35.77], [-9.11, -5.45, 34.12], [-1.13, 0.55, 34.12], [-2.16, -1.42, 32.49], [-6.02, 0.49, 32.52], [-6.06, -4.4, 30.7], [-4.08, -0.43, 30.79], [-4.35, -2.8, 29.29], [-8.18, -5.93, 29.39], [-5.61, 2.15, 26.83], [-8.52, 2.04, 50.84], [-8.43, 0.15, 48.97], [-7.45, 3.04, 48.63], [-3.02, -3.59, 47.43], [-7.27, -1.46, 47.14], [-2.23, -1.65, 45.64], [-6.08, 0.59, 45.61], [-8.13, 1.6, 43.98], [-10.13, -2.48, 43.99], [-11.14, -4.45, 42.34], [-9.13, -0.44, 42.34], [-7.09, -1.44, 40.7], [-3.15, -3.46, 40.7], [-4.12, -5.46, 39.06], [-8.13, -3.45, 39.05], [-10.15, -2.41, 37.41], [-8.11, 1.53, 37.41], [-9.13, -0.44, 35.77], [-11.15, -4.46, 35.77], [-3.08, -3.44, 34.12], [-7.16, -1.45, 34.12], [-8.05, -3.47, 32.42], [-4.17, -5.46, 32.47], [-7.99, 1.77, 31.0], [-10.12, -2.45, 30.78], [-10.68, -4.65, 29.12], [-9.67, 0.04, 29.64], [-2.38, -2.66, 27.41]], "largest_force_eV_per_A": 0.102}, "notes_on_the_results": {"warnings": ["AgInTe₂'s bare levels, and so the dipole, are those of its partly filled plane, and may be far from a real surface's. So may the line-up, where the crystals hardly bond."]}, "run_times": ["structure search with the learned potential PET-MAD and D3 (181 atoms): 308 s on 16 vCPUs (Intel Xeon).", "r²SCAN+rVV10 potentials and edges of a bulk crystal in our DFT code, 2 runs (5 to 8 atoms): 6 to 17 s each on 16 vCPUs (AMD EPYC, Intel Xeon).", "HSE06 band edges of a bulk crystal in our DFT code, 2 runs (5 to 8 atoms): 16 to 19 s each on 16 vCPUs (AMD EPYC, Intel Xeon).", "r²SCAN+rVV10 relaxation of a slab in our DFT code, 5 runs (56 to 181 atoms): 69 to 3,242 s each on 16 vCPUs (Intel Xeon).", "r²SCAN+rVV10 single point of a slab in our DFT code, 2 runs (181 atoms): 604 to 614 s each on 60 vCPUs (Intel Xeon).", "r²SCAN+rVV10 single point of a slab in our DFT code, 3 runs (56 to 125 atoms): 139 to 275 s each on 16 vCPUs (Intel Xeon)."]}